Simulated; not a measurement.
{"series": "Thermal ALD from Ru(Me-amd)2(CO)2 and B2H6", "what_changes": "the film or its face", "about": "These values are gathered from the members' own records, and the series may have further members that aren't given here. A pair of members is compared in the methods that have both. The methods disagree on it if two put it in opposite orders, each by more than any stated margin, and it's otherwise too close to tell if one is within that margin. Signs are counted likewise. A percentage is null where the mean size is within the margin. Agreement between methods doesn't show that they're right.", "quantities": [{"quantity": "the lowest temperature at which one dose of the precursor by itself leaves a C atom a nm² in broken ligands, in K", "methods_and_checks": ["Our own mean-field simulations of thermal ALD on one face of the film, every 25 °C from 50 to 650 °C, with rate constants from plane-wave DFT: rev-vdW-DF2's structures and vibrations, and each functional's single points. Doses are 10 Pa of the precursor for 2 s and 100 Pa of each co-reactant for 10 s. optB88-vdW is close kin to rev-vdW-DF2, and RPBE has no dispersion, which can give a molecule a false barrier to landing. The model has only the film's own surface and buries free carbon only where a quantity says so, so it can miss the decomposition that ends a real window. It assumes that by-products never return, so that an uphill cycle can run, that a dose of Si or B limits itself, and that just one layer of a compound film can react in a cycle, and mixes freely. It also assumes that H and a co-reactant's own species don't crowd the precursor's, though in DFT's layers they do. Many windows rest on that, so a note gives rev-vdW-DF2's value with shared crowding where it differs. Each cycle has its own list of steps, whose choice can change a carbon-bearing precursor's growth hundreds of times, and decide whether there is any. A full layer can jam, since a step's products need their whole size in it, which can give a false lack of growth. Growth can be very sensitive to those sizes: making one residue 7% smaller cut one cycle's a hundredfold, and giving fragments that differ only in H their own sizes, in place of one, moved some onsets by over 200 K, in several functionals alike. Growth counts as the film's where it's near its composition, the precursor doesn't go on depositing with its residues, and no one foreign solid stays favoured, with over one atom a nm² of its foreign elements on the face, through all the doses (in unlimited growth, the precursor's) of the last cycle, or of most of the last ones where they swing. One usually is after some dose, so a real film may be impure. Growth doesn't count as self-limited where a longer dose of the precursor, or of a co-reactant with Al or Zn, was found to raise the deposit steeply, to several layers. All four functionals put every checked deposition from a halide, a carbonyl or RuO4 too far uphill, by about half of its enthalpy's mean size, so a lack of growth, or etching, may be false even where they agree. This model missed our pass mark against published processes (70% of each outcome right, and temperatures within 50 K, better than guessing their median and 75% in order). So did an earlier version, whose cases guided its changes. It ran at its own doses, on flat faces, and is fitted to no case, but wasn't built blind to any. Growth counted, self-limited or not, at any temperature that the paper tried, unless one foreign solid stayed favoured. The figures are rev-vdW-DF2's. Its new cases are too few for a pass. Of 6 processes that grew the metal, it grew it in 3, but all of those are just old cases with one more dose. In 6 that grew an oxide or a nitride, it grew no metal, but nothing else either. For 7 precursors, its temperatures of decomposition were a mean 219 K from the published ones (42% of the absolute temperature; +162 K with its sign), or 120 K (23%; +40 K) if their carbon can become graphite, against 85 K for guessing their median. Many of the published ones are only upper bounds, and one is disputed. On the old cases, which are no test of the changes, it grew the metal in 19 of the 24 that did (RPBE in 4, and rev-vdW-DF2 in 2 if every adsorbate crowds every other), and wrongly in 3 of the 11 that didn't. It was off by 78 K (16%; +58 K) in 18 lowest reported temperatures of growth, against 47 K for guessing, and by 267 K (50%; +255 K) in 8 of decomposition, or 126 K (24%; +37 K) with graphite, against 86 K. Temperatures outside 50 to 650 °C count as those ends, and without graphite 9 of the 15 precursors didn't decompose below 650 °C. Most of the processes that grew the metal burn the ligands of Ru, Rh or Ir, and none confirms the model's growth from a chloride, or of a silicide or an aluminide. The model also missed our pass mark on published processes for Co, Cu, Ni, Pt, W and four nitrides, with no silicide or aluminide among them. They were listed beforehand, but the model was then changed after runs on closely related cycles, and a few weren't calculated. In rev-vdW-DF2 it grew the metal in 13 of 15 that did (7 if every adsorbate crowds every other, and 4 in RPBE), though two of those were only a Cu precursor's own decomposition. The count stayed at 13 until more of nitrogen's steps were added, which made it 14, but that came after these results had been seen, so the gain is no test. It grew the metal in just 2 of 12 more that had been set aside as poorer tests. It grew a conducting nitride in 2 of 10 that did, and only from 450 °C. Of 28 that gave an oxide, another nitride or nothing, it wrongly grew the conductor in 11 (4 with that crowding), and nothing in 14. With O₂ or O₃ as the only co-reactant, all 12 processes of Co, Cu, Ni and W really gave oxides, but it gave the metal in 7. It was off by a mean 122 K (23% of the absolute temperature; +89 K with its sign) in 11 lowest reported temperatures of growth, most of all on the nitrides, against 79 K for guessing their median. In 11 temperatures of decomposition, many only bounds and none on Cu or Ni, it was off by 264 K (51%; +264 K), or 135 K (26%; +84 K) with graphite, against 66 K. Those figures count as 650 °C the 2 that didn't grow below that, and the 7 that didn't decompose (1 with graphite)."], "members": [{"member": "Ru(0001)", "note": "Perhaps lower in rev-vdW-DF2, r²SCAN+rVV10, optB88-vdW and RPBE. As the precursor lands, a ligand already lets go of much of its hold on the metal, so its binding includes that, and its first barriers aren't those of the whole molecule. Whether a search finds such a form is partly chance, and can make similar precursors' binding differ by over 2 eV. The precursor's carbon has no sink in the model's main runs, so any that stays shuts the face, and limits the growth by assumption. A lack of deposition by the precursor alone, or a window's upper end, is therefore no sign that it's stable. In the other limit, if its carbon can also become graphite with no barrier, which may be too easy, the precursor alone first goes on depositing at 175 °C in rev-vdW-DF2. Only bare C atoms and chains become graphite, so any other fragments can jam the face, and delay that by over 100 K.", "rev-vdW-DF2": 323.0, "r²SCAN+rVV10": 323.0, "optB88-vdW": 323.0, "RPBE": 323.0}, {"member": "Ru(10-11)", "note": "Perhaps lower in rev-vdW-DF2, r²SCAN+rVV10, optB88-vdW and RPBE. As the precursor lands, a ligand already lets go of much of its hold on the metal, so its binding includes that, and its first barriers aren't those of the whole molecule. Whether a search finds such a form is partly chance, and can make similar precursors' binding differ by over 2 eV. The precursor's carbon has no sink in the model's main runs, so any that stays shuts the face, and limits the growth by assumption. A lack of deposition by the precursor alone, or a window's upper end, is therefore no sign that it's stable. In the other limit, if its carbon can also become graphite with no barrier, which may be too easy, the precursor alone first goes on depositing at 125 °C in rev-vdW-DF2. Only bare C atoms and chains become graphite, so any other fragments can jam the face, and delay that by over 100 K.", "rev-vdW-DF2": 323.0, "r²SCAN+rVV10": 323.0, "optB88-vdW": 323.0, "RPBE": 323.0}, {"member": "Ru(10-15)", "note": "Perhaps lower in rev-vdW-DF2, r²SCAN+rVV10, optB88-vdW and RPBE. In the model all sites are alike, and each fragment and top has the best place that was found, so on this face every site can act as the step's edge, and the terraces have no paths of their own. As the precursor lands, a ligand already lets go of much of its hold on the metal, so its binding includes that, and its first barriers aren't those of the whole molecule. Whether a search finds such a form is partly chance, and can make similar precursors' binding differ by over 2 eV. The precursor's carbon has no sink in the model's main runs, so any that stays shuts the face, and limits the growth by assumption. A lack of deposition by the precursor alone, or a window's upper end, is therefore no sign that it's stable. In the other limit, if its carbon can also become graphite with no barrier, which may be too easy, the precursor alone first goes on depositing at 125 °C in rev-vdW-DF2. Only bare C atoms and chains become graphite, so any other fragments can jam the face, and delay that by over 100 K.", "rev-vdW-DF2": 323.0, "r²SCAN+rVV10": 323.0, "optB88-vdW": 323.0, "RPBE": 323.0}], "agreement": {"margin": 25.0, "all methods but RPBE": {"on_each_member's_sign": {"agree": 3, "disagree": 0}, "on_each_pair's_order": {"agree": 0, "disagree": 0, "too_close_to_tell": 3}}, "all methods": {"on_each_member's_sign": {"agree": 3, "disagree": 0}, "on_each_pair's_order": {"agree": 0, "disagree": 0, "too_close_to_tell": 3}}, "r²SCAN+rVV10 against rev-vdW-DF2": {"on_each_member's_sign": {"agree": 3, "disagree": 0}, "on_each_pair's_order": {"agree": 0, "disagree": 0, "too_close_to_tell": 3}, "mean_difference": 0.0, "mean_absolute_difference_as_percent_of_the_mean_size": 0.0, "mean_absolute_difference_in_changes_between_members_as_percent_of_their_mean_size": null}, "optB88-vdW against rev-vdW-DF2": {"on_each_member's_sign": {"agree": 3, "disagree": 0}, "on_each_pair's_order": {"agree": 0, "disagree": 0, "too_close_to_tell": 3}, "mean_difference": 0.0, "mean_absolute_difference_as_percent_of_the_mean_size": 0.0, "mean_absolute_difference_in_changes_between_members_as_percent_of_their_mean_size": null}, "RPBE against rev-vdW-DF2": {"on_each_member's_sign": {"agree": 3, "disagree": 0}, "on_each_pair's_order": {"agree": 0, "disagree": 0, "too_close_to_tell": 3}, "mean_difference": 0.0, "mean_absolute_difference_as_percent_of_the_mean_size": 0.0, "mean_absolute_difference_in_changes_between_members_as_percent_of_their_mean_size": null}}}, {"quantity": "the lowest temperature at which the precursor by itself goes on depositing if its carbon can also become graphite with no barrier, in K", "methods_and_checks": ["Our own mean-field simulations of thermal ALD on one face of the film, every 25 °C from 50 to 650 °C, with rate constants from plane-wave DFT: rev-vdW-DF2's structures and vibrations, and each functional's single points. Doses are 10 Pa of the precursor for 2 s and 100 Pa of each co-reactant for 10 s. optB88-vdW is close kin to rev-vdW-DF2, and RPBE has no dispersion, which can give a molecule a false barrier to landing. The model has only the film's own surface and buries free carbon only where a quantity says so, so it can miss the decomposition that ends a real window. It assumes that by-products never return, so that an uphill cycle can run, that a dose of Si or B limits itself, and that just one layer of a compound film can react in a cycle, and mixes freely. It also assumes that H and a co-reactant's own species don't crowd the precursor's, though in DFT's layers they do. Many windows rest on that, so a note gives rev-vdW-DF2's value with shared crowding where it differs. Each cycle has its own list of steps, whose choice can change a carbon-bearing precursor's growth hundreds of times, and decide whether there is any. A full layer can jam, since a step's products need their whole size in it, which can give a false lack of growth. Growth can be very sensitive to those sizes: making one residue 7% smaller cut one cycle's a hundredfold, and giving fragments that differ only in H their own sizes, in place of one, moved some onsets by over 200 K, in several functionals alike. Growth counts as the film's where it's near its composition, the precursor doesn't go on depositing with its residues, and no one foreign solid stays favoured, with over one atom a nm² of its foreign elements on the face, through all the doses (in unlimited growth, the precursor's) of the last cycle, or of most of the last ones where they swing. One usually is after some dose, so a real film may be impure. Growth doesn't count as self-limited where a longer dose of the precursor, or of a co-reactant with Al or Zn, was found to raise the deposit steeply, to several layers. All four functionals put every checked deposition from a halide, a carbonyl or RuO4 too far uphill, by about half of its enthalpy's mean size, so a lack of growth, or etching, may be false even where they agree. This model missed our pass mark against published processes (70% of each outcome right, and temperatures within 50 K, better than guessing their median and 75% in order). So did an earlier version, whose cases guided its changes. It ran at its own doses, on flat faces, and is fitted to no case, but wasn't built blind to any. Growth counted, self-limited or not, at any temperature that the paper tried, unless one foreign solid stayed favoured. The figures are rev-vdW-DF2's. Its new cases are too few for a pass. Of 6 processes that grew the metal, it grew it in 3, but all of those are just old cases with one more dose. In 6 that grew an oxide or a nitride, it grew no metal, but nothing else either. For 7 precursors, its temperatures of decomposition were a mean 219 K from the published ones (42% of the absolute temperature; +162 K with its sign), or 120 K (23%; +40 K) if their carbon can become graphite, against 85 K for guessing their median. Many of the published ones are only upper bounds, and one is disputed. On the old cases, which are no test of the changes, it grew the metal in 19 of the 24 that did (RPBE in 4, and rev-vdW-DF2 in 2 if every adsorbate crowds every other), and wrongly in 3 of the 11 that didn't. It was off by 78 K (16%; +58 K) in 18 lowest reported temperatures of growth, against 47 K for guessing, and by 267 K (50%; +255 K) in 8 of decomposition, or 126 K (24%; +37 K) with graphite, against 86 K. Temperatures outside 50 to 650 °C count as those ends, and without graphite 9 of the 15 precursors didn't decompose below 650 °C. Most of the processes that grew the metal burn the ligands of Ru, Rh or Ir, and none confirms the model's growth from a chloride, or of a silicide or an aluminide. The model also missed our pass mark on published processes for Co, Cu, Ni, Pt, W and four nitrides, with no silicide or aluminide among them. They were listed beforehand, but the model was then changed after runs on closely related cycles, and a few weren't calculated. In rev-vdW-DF2 it grew the metal in 13 of 15 that did (7 if every adsorbate crowds every other, and 4 in RPBE), though two of those were only a Cu precursor's own decomposition. The count stayed at 13 until more of nitrogen's steps were added, which made it 14, but that came after these results had been seen, so the gain is no test. It grew the metal in just 2 of 12 more that had been set aside as poorer tests. It grew a conducting nitride in 2 of 10 that did, and only from 450 °C. Of 28 that gave an oxide, another nitride or nothing, it wrongly grew the conductor in 11 (4 with that crowding), and nothing in 14. With O₂ or O₃ as the only co-reactant, all 12 processes of Co, Cu, Ni and W really gave oxides, but it gave the metal in 7. It was off by a mean 122 K (23% of the absolute temperature; +89 K with its sign) in 11 lowest reported temperatures of growth, most of all on the nitrides, against 79 K for guessing their median. In 11 temperatures of decomposition, many only bounds and none on Cu or Ni, it was off by 264 K (51%; +264 K), or 135 K (26%; +84 K) with graphite, against 66 K. Those figures count as 650 °C the 2 that didn't grow below that, and the 7 that didn't decompose (1 with graphite)."], "members": [{"member": "Ru(0001)", "note": "No temperature can be given in RPBE. As the precursor lands, a ligand already lets go of much of its hold on the metal, so its binding includes that, and its first barriers aren't those of the whole molecule. Whether a search finds such a form is partly chance, and can make similar precursors' binding differ by over 2 eV. The precursor's carbon has no sink in the model's main runs, so any that stays shuts the face, and limits the growth by assumption. A lack of deposition by the precursor alone, or a window's upper end, is therefore no sign that it's stable. In the other limit, if its carbon can also become graphite with no barrier, which may be too easy, the precursor alone first goes on depositing at 175 °C in rev-vdW-DF2. Only bare C atoms and chains become graphite, so any other fragments can jam the face, and delay that by over 100 K.", "rev-vdW-DF2": 448.0, "r²SCAN+rVV10": 473.0, "optB88-vdW": 448.0}, {"member": "Ru(10-11)", "note": "No temperature can be given in RPBE. With shared crowding, 423 K. As the precursor lands, a ligand already lets go of much of its hold on the metal, so its binding includes that, and its first barriers aren't those of the whole molecule. Whether a search finds such a form is partly chance, and can make similar precursors' binding differ by over 2 eV. The precursor's carbon has no sink in the model's main runs, so any that stays shuts the face, and limits the growth by assumption. A lack of deposition by the precursor alone, or a window's upper end, is therefore no sign that it's stable. In the other limit, if its carbon can also become graphite with no barrier, which may be too easy, the precursor alone first goes on depositing at 125 °C in rev-vdW-DF2. Only bare C atoms and chains become graphite, so any other fragments can jam the face, and delay that by over 100 K.", "rev-vdW-DF2": 398.0, "r²SCAN+rVV10": 448.0, "optB88-vdW": 398.0}, {"member": "Ru(10-15)", "note": "With shared crowding, 348 K. In the model all sites are alike, and each fragment and top has the best place that was found, so on this face every site can act as the step's edge, and the terraces have no paths of their own. As the precursor lands, a ligand already lets go of much of its hold on the metal, so its binding includes that, and its first barriers aren't those of the whole molecule. Whether a search finds such a form is partly chance, and can make similar precursors' binding differ by over 2 eV. The precursor's carbon has no sink in the model's main runs, so any that stays shuts the face, and limits the growth by assumption. A lack of deposition by the precursor alone, or a window's upper end, is therefore no sign that it's stable. In the other limit, if its carbon can also become graphite with no barrier, which may be too easy, the precursor alone first goes on depositing at 125 °C in rev-vdW-DF2. Only bare C atoms and chains become graphite, so any other fragments can jam the face, and delay that by over 100 K.", "rev-vdW-DF2": 398.0, "r²SCAN+rVV10": 423.0, "optB88-vdW": 448.0, "RPBE": 398.0}], "agreement": {"margin": 25.0, "all methods but RPBE": {"on_each_member's_sign": {"agree": 3, "disagree": 0}, "on_each_pair's_order": {"agree": 0, "disagree": 0, "too_close_to_tell": 3}}, "all methods": {"on_each_member's_sign": {"agree": 3, "disagree": 0}, "on_each_pair's_order": {"agree": 0, "disagree": 0, "too_close_to_tell": 3}}, "r²SCAN+rVV10 against rev-vdW-DF2": {"on_each_member's_sign": {"agree": 3, "disagree": 0}, "on_each_pair's_order": {"agree": 1, "disagree": 0, "too_close_to_tell": 2}, "mean_difference": 33.3, "mean_absolute_difference_as_percent_of_the_mean_size": 8.0, "mean_absolute_difference_in_changes_between_members_as_percent_of_their_mean_size": 50.0}, "optB88-vdW against rev-vdW-DF2": {"on_each_member's_sign": {"agree": 3, "disagree": 0}, "on_each_pair's_order": {"agree": 1, "disagree": 0, "too_close_to_tell": 2}, "mean_difference": 16.7, "mean_absolute_difference_as_percent_of_the_mean_size": 4.0, "mean_absolute_difference_in_changes_between_members_as_percent_of_their_mean_size": 100.0}}}, {"quantity": "the width of the film's window of self-limited growth up to 400 °C, in K (25 for each temperature in it)", "methods_and_checks": ["Our own mean-field simulations of thermal ALD on one face of the film, every 25 °C from 50 to 650 °C, with rate constants from plane-wave DFT: rev-vdW-DF2's structures and vibrations, and each functional's single points. Doses are 10 Pa of the precursor for 2 s and 100 Pa of each co-reactant for 10 s. optB88-vdW is close kin to rev-vdW-DF2, and RPBE has no dispersion, which can give a molecule a false barrier to landing. The model has only the film's own surface and buries free carbon only where a quantity says so, so it can miss the decomposition that ends a real window. It assumes that by-products never return, so that an uphill cycle can run, that a dose of Si or B limits itself, and that just one layer of a compound film can react in a cycle, and mixes freely. It also assumes that H and a co-reactant's own species don't crowd the precursor's, though in DFT's layers they do. Many windows rest on that, so a note gives rev-vdW-DF2's value with shared crowding where it differs. Each cycle has its own list of steps, whose choice can change a carbon-bearing precursor's growth hundreds of times, and decide whether there is any. A full layer can jam, since a step's products need their whole size in it, which can give a false lack of growth. Growth can be very sensitive to those sizes: making one residue 7% smaller cut one cycle's a hundredfold, and giving fragments that differ only in H their own sizes, in place of one, moved some onsets by over 200 K, in several functionals alike. Growth counts as the film's where it's near its composition, the precursor doesn't go on depositing with its residues, and no one foreign solid stays favoured, with over one atom a nm² of its foreign elements on the face, through all the doses (in unlimited growth, the precursor's) of the last cycle, or of most of the last ones where they swing. One usually is after some dose, so a real film may be impure. Growth doesn't count as self-limited where a longer dose of the precursor, or of a co-reactant with Al or Zn, was found to raise the deposit steeply, to several layers. All four functionals put every checked deposition from a halide, a carbonyl or RuO4 too far uphill, by about half of its enthalpy's mean size, so a lack of growth, or etching, may be false even where they agree. This model missed our pass mark against published processes (70% of each outcome right, and temperatures within 50 K, better than guessing their median and 75% in order). So did an earlier version, whose cases guided its changes. It ran at its own doses, on flat faces, and is fitted to no case, but wasn't built blind to any. Growth counted, self-limited or not, at any temperature that the paper tried, unless one foreign solid stayed favoured. The figures are rev-vdW-DF2's. Its new cases are too few for a pass. Of 6 processes that grew the metal, it grew it in 3, but all of those are just old cases with one more dose. In 6 that grew an oxide or a nitride, it grew no metal, but nothing else either. For 7 precursors, its temperatures of decomposition were a mean 219 K from the published ones (42% of the absolute temperature; +162 K with its sign), or 120 K (23%; +40 K) if their carbon can become graphite, against 85 K for guessing their median. Many of the published ones are only upper bounds, and one is disputed. On the old cases, which are no test of the changes, it grew the metal in 19 of the 24 that did (RPBE in 4, and rev-vdW-DF2 in 2 if every adsorbate crowds every other), and wrongly in 3 of the 11 that didn't. It was off by 78 K (16%; +58 K) in 18 lowest reported temperatures of growth, against 47 K for guessing, and by 267 K (50%; +255 K) in 8 of decomposition, or 126 K (24%; +37 K) with graphite, against 86 K. Temperatures outside 50 to 650 °C count as those ends, and without graphite 9 of the 15 precursors didn't decompose below 650 °C. Most of the processes that grew the metal burn the ligands of Ru, Rh or Ir, and none confirms the model's growth from a chloride, or of a silicide or an aluminide. The model also missed our pass mark on published processes for Co, Cu, Ni, Pt, W and four nitrides, with no silicide or aluminide among them. They were listed beforehand, but the model was then changed after runs on closely related cycles, and a few weren't calculated. In rev-vdW-DF2 it grew the metal in 13 of 15 that did (7 if every adsorbate crowds every other, and 4 in RPBE), though two of those were only a Cu precursor's own decomposition. The count stayed at 13 until more of nitrogen's steps were added, which made it 14, but that came after these results had been seen, so the gain is no test. It grew the metal in just 2 of 12 more that had been set aside as poorer tests. It grew a conducting nitride in 2 of 10 that did, and only from 450 °C. Of 28 that gave an oxide, another nitride or nothing, it wrongly grew the conductor in 11 (4 with that crowding), and nothing in 14. With O₂ or O₃ as the only co-reactant, all 12 processes of Co, Cu, Ni and W really gave oxides, but it gave the metal in 7. It was off by a mean 122 K (23% of the absolute temperature; +89 K with its sign) in 11 lowest reported temperatures of growth, most of all on the nitrides, against 79 K for guessing their median. In 11 temperatures of decomposition, many only bounds and none on Cu or Ni, it was off by 264 K (51%; +264 K), or 135 K (26%; +84 K) with graphite, against 66 K. Those figures count as 650 °C the 2 that didn't grow below that, and the 7 that didn't decompose (1 with graphite)."], "members": [{"member": "Ru(0001)", "note": "As the precursor lands, a ligand already lets go of much of its hold on the metal, so its binding includes that, and its first barriers aren't those of the whole molecule. Whether a search finds such a form is partly chance, and can make similar precursors' binding differ by over 2 eV. The precursor's carbon has no sink in the model's main runs, so any that stays shuts the face, and limits the growth by assumption. A lack of deposition by the precursor alone, or a window's upper end, is therefore no sign that it's stable. In the other limit, if its carbon can also become graphite with no barrier, which may be too easy, the precursor alone first goes on depositing at 175 °C in rev-vdW-DF2. Only bare C atoms and chains become graphite, so any other fragments can jam the face, and delay that by over 100 K.", "rev-vdW-DF2": 0.0, "r²SCAN+rVV10": 0.0, "optB88-vdW": 0.0, "RPBE": 0.0}, {"member": "Ru(10-11)", "note": "As the precursor lands, a ligand already lets go of much of its hold on the metal, so its binding includes that, and its first barriers aren't those of the whole molecule. Whether a search finds such a form is partly chance, and can make similar precursors' binding differ by over 2 eV. The precursor's carbon has no sink in the model's main runs, so any that stays shuts the face, and limits the growth by assumption. A lack of deposition by the precursor alone, or a window's upper end, is therefore no sign that it's stable. In the other limit, if its carbon can also become graphite with no barrier, which may be too easy, the precursor alone first goes on depositing at 125 °C in rev-vdW-DF2. Only bare C atoms and chains become graphite, so any other fragments can jam the face, and delay that by over 100 K.", "rev-vdW-DF2": 0.0, "r²SCAN+rVV10": 0.0, "optB88-vdW": 0.0, "RPBE": 0.0}, {"member": "Ru(10-15)", "note": "In the model all sites are alike, and each fragment and top has the best place that was found, so on this face every site can act as the step's edge, and the terraces have no paths of their own. As the precursor lands, a ligand already lets go of much of its hold on the metal, so its binding includes that, and its first barriers aren't those of the whole molecule. Whether a search finds such a form is partly chance, and can make similar precursors' binding differ by over 2 eV. The precursor's carbon has no sink in the model's main runs, so any that stays shuts the face, and limits the growth by assumption. A lack of deposition by the precursor alone, or a window's upper end, is therefore no sign that it's stable. In the other limit, if its carbon can also become graphite with no barrier, which may be too easy, the precursor alone first goes on depositing at 125 °C in rev-vdW-DF2. Only bare C atoms and chains become graphite, so any other fragments can jam the face, and delay that by over 100 K. Growth counts as self-limited at 100 to 125 °C in optB88-vdW; 300 to 325 °C in RPBE, though it's unlimited at a lower temperature. Only thresholds tell the two apart, so it may still rise in step with the dose. At 100 to 125 °C in optB88-vdW the cycles don't settle, but swing, and their mean is given. Such swings need the model's uniform layer, and may not be real. Near or below the simulated amounts of B*, DFT's layers rebuild the face or react, so their saturation is unsure, and a real face may go on reacting.", "rev-vdW-DF2": 0.0, "r²SCAN+rVV10": 0.0, "optB88-vdW": 0.0, "RPBE": 0.0}], "agreement": {"margin": 25.0, "all methods but RPBE": {"on_each_member's_sign": {"agree": 0, "disagree": 0, "too_close_to_tell": 3}, "on_each_pair's_order": {"agree": 0, "disagree": 0, "too_close_to_tell": 3}}, "all methods": {"on_each_member's_sign": {"agree": 0, "disagree": 0, "too_close_to_tell": 3}, "on_each_pair's_order": {"agree": 0, "disagree": 0, "too_close_to_tell": 3}}, "r²SCAN+rVV10 against rev-vdW-DF2": {"on_each_member's_sign": {"agree": 0, "disagree": 0, "too_close_to_tell": 3}, "on_each_pair's_order": {"agree": 0, "disagree": 0, "too_close_to_tell": 3}, "mean_difference": 0.0, "mean_absolute_difference_as_percent_of_the_mean_size": null, "mean_absolute_difference_in_changes_between_members_as_percent_of_their_mean_size": null}, "optB88-vdW against rev-vdW-DF2": {"on_each_member's_sign": {"agree": 0, "disagree": 0, "too_close_to_tell": 3}, "on_each_pair's_order": {"agree": 0, "disagree": 0, "too_close_to_tell": 3}, "mean_difference": 0.0, "mean_absolute_difference_as_percent_of_the_mean_size": null, "mean_absolute_difference_in_changes_between_members_as_percent_of_their_mean_size": null}, "RPBE against rev-vdW-DF2": {"on_each_member's_sign": {"agree": 0, "disagree": 0, "too_close_to_tell": 3}, "on_each_pair's_order": {"agree": 0, "disagree": 0, "too_close_to_tell": 3}, "mean_difference": 0.0, "mean_absolute_difference_as_percent_of_the_mean_size": null, "mean_absolute_difference_in_changes_between_members_as_percent_of_their_mean_size": null}}}]}